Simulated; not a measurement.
{"formula": "PtScF7", "space_group": "P2_1/c", "property": "Bader charges", "method": {"name": "r²SCAN, with Bader's analysis of the density", "program": "our DFT code", "known_error": "In our tests on over 100 crystals, our DFT code's and VASP's mean charges of an element differed by 0.01 e in the median, and by about 0.3 e at most, in perchlorates, where our DFT code's match a calculation with all the electrons."}, "notes": ["Sites are numbered by element in the order of the structure's list, and are given only where an element's atoms differ by 0.05 e or more.", "A Bader charge is not an oxidation state: in a salt it's usually smaller, and in an alloy it also counts how the atoms share the space.", "Our own script averages the atoms' charges, and gives any maximum of the density on a bond between two like atoms of a non-metal or metalloid to those atoms.", "The values leave out spin–orbit coupling.", "The remaining notes are on the crystal's structure and ground state.", "In our tests on compounds of Rh, Ir, Pd, Pt or Au with oxygen or a halogen, the gap in r²SCAN was typically 30 to 50% narrower than HSE06's, which may itself be too wide.", "With spin–orbit coupling a gap in r²SCAN is usually too narrow, so it needn't be nearer the real one than the gap without."], "caution": "The crystal's structure or ground state is in some doubt; see the notes after the results.", "values": {"mean_charges_e": {"Pt": 2.11, "Sc": 2.31, "F": -0.63}, "charges_of_unlike_sites_e": {"F1": -0.63, "F2": -0.6, "F3": -0.61, "F4": -0.62, "F5": -0.63, "F6": -0.74, "F7": -0.6}, "mean_basin_volumes_Å3": {"Pt": 12.1, "Sc": 8.1, "F": 12.9}}, "structure": {"cell": {"a": 8.297, "b": 5.234, "c": 11.494, "beta": 116.33}, "sites": [["Pt", "4e", 0.2302, 0.2333, 0.4572], ["Sc", "4e", 0.3168, 0.7333, 0.2369], ["F", "4e", 0.0293, 0.7005, 0.1395], ["F", "4e", 0.1994, 0.0714, 0.0879], ["F", "4e", 0.2142, 0.5379, 0.3574], ["F", "4e", 0.2429, 0.5849, 0.0483], ["F", "4e", 0.2499, 0.0432, 0.3181], ["F", "4e", 0.4712, 0.0873, 0.7674], ["F", "4e", 0.4882, 0.2544, 0.5514]], "relaxed_in": "r²SCAN", "starting_structure": "a guess, made by putting other elements into another crystal's structure, and relaxing or resizing it with learned potentials"}, "ground_state": {"method": "r²SCAN", "program": "our DFT code", "energy_above_hull_meV_per_atom": 0, "magnetic_order": "none"}, "notes_on_the_results": {"notes": ["The remaining notes are on the crystal's structure and ground state.", "The ground state's band edges weren't searched for again with spin–orbit coupling, so its gap with that may be too wide."]}, "run_times": {"this_property": ["Our DFT code, r²SCAN single point with Bader charges (36 atoms, 96 k-points): 19 s on 16 vCPUs (AMD EPYC)."]}}